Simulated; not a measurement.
{"formula": "AlBr3·6H2O", "space_group": "R-3c", "property": "effective masses", "method": {"name": "r²SCAN+rVV10 without spin–orbit coupling or phonons, as the bare bands' conductivity masses, averaged over each edge's carriers at 300 K", "program": "The DFT code and BoltzTraP2 26.3.1", "known_error": "We have no test on crystals of molecules, whose masses depend strongly on the functional, and whose real carriers often hop as small polarons."}, "notes": ["A carrier's mass is the harmonic mean over directions.", "The distance to the next band is the least at one k-point, among the states within 0.1 eV of the edge.", "The remaining notes are on the crystal's structure and ground state.", "In a crystal of molecules, the gap in r²SCAN+rVV10 was typically 35 to 45% narrower than by G₀W₀ in our tests."], "values": {"electron_mass_mₑ": 0.4, "electron_masses_by_direction_mₑ": {"in the ab plane": 0.39, "along c": 0.43}, "electron_density_of_states_mass_mₑ": 0.4, "effective_density_of_conduction_states_at_300_K_per_cm3": 6.2e+18, "conduction_bottom_at": "Γ", "distance_to_the_next_conduction_band_eV": 2.03, "hole_mass_mₑ": 2.7, "hole_masses_by_direction_mₑ": {"in the ab plane": 4.2, "along c": 1.5}, "hole_density_of_states_mass_mₑ": 2.5, "effective_density_of_valence_states_at_300_K_per_cm3": 1e+20, "valence_top_at": "Γ", "distance_to_the_next_valence_band_eV": 0.1}, "structure": {"cell": {"a": 12.336, "c": 11.718}, "sites": [["Al", "6b", 0, 0, 0], ["O", "36f", 0.0325, 0.1369, 0.0934], ["H", "36f", 0.0055, 0.1962, 0.4123], ["H", "36f", 0.0717, 0.1791, 0.6429], ["Br", "18e", 0.728, 0, 0.25]], "relaxed_in": "r²SCAN+rVV10", "starting_structure": "a guess, made by putting other elements into another crystal's structure, and relaxing or resizing it with learned potentials"}, "ground_state": {"method": "r²SCAN+rVV10", "program": "dft", "energy_above_hull_meV_per_atom": 0, "magnetic_order": "none"}, "run_times": {"this_property": ["r²SCAN+rVV10 single point with band energies, 5 runs (44 atoms, 3×3×3 k-mesh): from 11 s (bands at 19 k-points) to 45 s (bands at 104 k-points) on 16 vCPUs (Intel Xeon), summing to 2.3 min.", "BoltzTraP2, band interpolation and Boltzmann transport (44 atoms, 5 bands, 164 irreducible k-points): 5 s on 4 vCPUs (Intel Xeon).", "Together these used 38 vCPU-minutes."]}}